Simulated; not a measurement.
{"series": "Adsorption of Cl2 on the Cl-ended (100) faces of Si and Ge", "what_changes": "the share of Ge", "about": "These values are gathered from the members' own records, and the series may have further members that aren't given here. A pair of members is compared in the methods that have both. The methods disagree on it if two put it in opposite orders, each by more than any stated margin, and it's otherwise too close to tell if one is within that margin. Signs are counted likewise. A percentage is null where the mean size is within the margin. Agreement between methods doesn't show that they're right.", "quantities": [{"quantity": "adsorption energy, in eV", "methods_and_checks": ["Plane-wave PAW DFT, with one adsorbate in a periodic slab's cell. A learned potential proposed the poses, r²SCAN+rVV10 relaxed the best, and the other functionals took its lowest structure, which they relaxed again on metals and left as it was elsewhere, so another form may be lower in them. Each value is for the lowest structure found in which the adsorbate stays whole, counted from the clean slab and the free adsorbate, and is negative for binding. A member that reacted in every start, or in effect in its lowest structure, is missing. Reactions weren't searched for and no barrier was calculated, so a member with no remark on a lower product may be only metastable too. Members can also differ in their cell, as each one's coverage shows, and unlike surfaces in their slab's thickness and in how fully they're ended."], "members": [{"member": "Si(100)-(2×1), with one Cl on each dimer atom", "note": "0.8 per nm²; no bond to the surface; the search also met a lower product of a reaction, at -1.62 eV in r²SCAN+rVV10; its class is unchecked against measurements", "r²SCAN+rVV10": -0.18, "rev-vdW-DF2": -0.16, "RPBE-D3": -0.14, "HSE06-D3": -0.19, "ωB97M-V": -0.19}, {"member": "Si₀.₅Ge₀.₅(100)-(2×1), with one Cl on each dimer atom", "note": "0.8 per nm²; no bond to the surface; the search also met a lower product of a reaction, at -1.87 eV in r²SCAN+rVV10; its class is unchecked against measurements", "r²SCAN+rVV10": -0.21, "rev-vdW-DF2": -0.19, "RPBE-D3": -0.14, "HSE06-D3": -0.22, "ωB97M-V": -0.19}, {"member": "Ge(100)-(2×1), with one Cl on each dimer atom", "note": "0.8 per nm²; no bond to the surface; the search also met a lower product of a reaction, at -1.74 eV in r²SCAN+rVV10; its class is unchecked against measurements", "r²SCAN+rVV10": -0.19, "rev-vdW-DF2": -0.17, "RPBE-D3": -0.13, "HSE06-D3": -0.2, "ωB97M-V": -0.18}], "agreement": {"margin": 0.05, "all methods": {"on_each_member's_sign": {"agree": 3, "disagree": 0}, "on_each_pair's_order": {"agree": 0, "disagree": 0, "too_close_to_tell": 3}}, "rev-vdW-DF2 against r²SCAN+rVV10": {"on_each_member's_sign": {"agree": 3, "disagree": 0}, "on_each_pair's_order": {"agree": 0, "disagree": 0, "too_close_to_tell": 3}, "mean_difference": 0.02, "mean_absolute_difference_as_percent_of_the_mean_size": 10.3, "mean_absolute_difference_in_changes_between_members_as_percent_of_their_mean_size": null}, "RPBE-D3 against r²SCAN+rVV10": {"on_each_member's_sign": {"agree": 3, "disagree": 0}, "on_each_pair's_order": {"agree": 0, "disagree": 0, "too_close_to_tell": 3}, "mean_difference": 0.0567, "mean_absolute_difference_as_percent_of_the_mean_size": 29.3, "mean_absolute_difference_in_changes_between_members_as_percent_of_their_mean_size": null}, "HSE06-D3 against r²SCAN+rVV10": {"on_each_member's_sign": {"agree": 3, "disagree": 0}, "on_each_pair's_order": {"agree": 0, "disagree": 0, "too_close_to_tell": 3}, "mean_difference": -0.01, "mean_absolute_difference_as_percent_of_the_mean_size": 5.2, "mean_absolute_difference_in_changes_between_members_as_percent_of_their_mean_size": null}, "ωB97M-V against r²SCAN+rVV10": {"on_each_member's_sign": {"agree": 3, "disagree": 0}, "on_each_pair's_order": {"agree": 0, "disagree": 0, "too_close_to_tell": 3}, "mean_difference": 0.00667, "mean_absolute_difference_as_percent_of_the_mean_size": 6.9, "mean_absolute_difference_in_changes_between_members_as_percent_of_their_mean_size": null}}}]}